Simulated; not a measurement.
{"property": "wetting of a surface by a metal: the energies of its first pseudomorphic layers", "metal": "Ag", "substrate": "Rh(100)", "series": ["Whole layers on Rh(100), by the metal", "Whole layers of Ag, by the substrate"], "slab": "The slab was cut from the bulk crystal, and its lowest 2 atoms are held. Its cell has 9 atoms.", "method": "Plane-wave PAW DFT, with a dipole correction, a 18×18 k-mesh shifted off Γ and 0.15 eV of Gaussian smearing, from which the energies are extrapolated to none. r²SCAN+rVV10 (cutoff 450 eV) chose the structures. PBEsol (420 eV), rev-vdW-DF2 (420 eV) and RPBE (420 eV) relaxed those again wherever they give a value, with no wider search. Each of these has its own lattice constant. In the DFT code each final energy had a search for lower electronic states with collinear spins, which doesn't try every magnetic order. There is no spin–orbit, zero-point or thermal term, and no vibrations were calculated. The free atom is in each method's lowest state, which needn't be the real atom's.", "search": "Each layer has one atom in the face's smallest cell. It was relaxed from each deep hollow of the best stack so far. Each method then relaxed the best again from a shifted start with no symmetry, while the other places may be saddles. The buried layer began as the first, with its atom and the substrate's top one swapped. The face's smallest cell allows nothing with a longer period, such as a slightly denser or looser layer, a dislocation, a ripple, or an alloy or antiferromagnetic order within a layer, any of which could lie lower. The clean face is unreconstructed too, which favours wetting where the real one reconstructs.", "definitions": "A layer's energy is the best stack's with it less the best without it, for each atom, over the unstrained bulk metal. If the first is negative, a whole layer is lower than large islands on this bare surface, so the metal wets it in equilibrium. If it's positive, this pseudomorphic layer alone doesn't wet.", "known_errors": "This method missed our own mark against measurements. In r²SCAN+rVV10 the first layer's sign gave the observed growth in 29 of 35 pairs, and wrongly said 'wets' in 1 and 'does not wet' in 5, while guessing that metals alone are wetted gets 29. Most of the latter misses are cobalt's. Real growth needn't be in equilibrium, and no nitride or carbide was among those pairs. On twelve of their own faces, metals' layers, which should be zero, were within 0.04 eV of it (about 1% of their cohesive energies). The smallest cell can hold a layer that isn't stable. Growing a stack layer by layer can miss a lower one. ", "layers'_energies_over_the_bulk_metal_eV": {"layer 1": {"r²SCAN+rVV10": -0.42, "PBEsol": -0.42, "rev-vdW-DF2": -0.41, "RPBE": -0.36}, "layer 2": {"r²SCAN+rVV10": 0.03, "PBEsol": 0.04, "rev-vdW-DF2": 0.04, "RPBE": 0.07}, "layer 3": {"r²SCAN+rVV10": 0.07, "PBEsol": 0.07, "rev-vdW-DF2": 0.07, "RPBE": 0.1}}, "agreement_on_the_sign": {"layer 1": "all 4 methods agree", "layer 2": "too close to tell, as a value is within 0.04 eV of zero", "layer 3": "all 4 methods agree"}, "first_layer's_change_of_the_surface_energy_J_per_m2": {"r²SCAN+rVV10": -0.95, "PBEsol": -0.94, "rev-vdW-DF2": -0.9, "RPBE": -0.77}, "first_layer's_binding_against_free_atoms_eV": {"r²SCAN+rVV10": 3.6, "PBEsol": 3.51, "rev-vdW-DF2": 3.17, "RPBE": 2.37}, "first_layer_buried_under_the_substrate's_top_layer_over_lying_on_it_eV": {"r²SCAN+rVV10": 1.03, "PBEsol": 1.15, "rev-vdW-DF2": 1.09, "RPBE": 1.03}, "free_atom's_unpaired_electrons": {"r²SCAN+rVV10": 1.0, "PBEsol": 1.0, "rev-vdW-DF2": 1.0, "RPBE": 1.0}, "bulk_metal_cohesive_energy_eV": {"r²SCAN+rVV10": 3.17, "PBEsol": 3.09, "rev-vdW-DF2": 2.77, "RPBE": 2.02}, "in_r²SCAN+rVV10": {"surface_cell_ang": [[2.679, 0.0], [0.0, 2.679]], "bulk_metal": "fcc, with a = 4.077 Å", "principal_strains_of_the_layers_percent": {"against its own fcc (100)": [-7.1, -7.1]}, "clean_slab": {"work_function_eV": 5.19}, "with 1 layer": {"neighbours_beneath_from_the_first_layer_up": ["4 Rh at 2.85 Å, and straight above Rh at a depth of 3.96 Å"], "bader_charges_from_the_first_layer_up_e": [0.02], "Hirshfeld_moments_from_the_first_layer_up_muB": [0.0], "top_layer's_d_band_centre_within_-10_to_8_eV_of_the_Fermi_level_eV": -4.21, "work_function_eV": 4.5, "atoms_ang": ["Rh 0.000 0.000 2.000", "Rh 1.339 1.339 3.894", "Rh 0.000 0.000 5.781", "Rh 1.339 1.339 7.690", "Rh 0.000 0.000 9.577", "Rh 1.339 1.339 11.465", "Rh 0.000 0.000 13.370", "Rh 1.339 1.339 15.275", "Rh 0.000 0.000 17.109", "Ag 1.339 1.339 19.232"]}, "with 2 layers": {"neighbours_beneath_from_the_first_layer_up": ["4 Rh at 2.86 Å, and straight above Rh at a depth of 3.98 Å", "4 Ag at 2.91 Å, and straight above Rh at a depth of 4.36 Å"], "bader_charges_from_the_first_layer_up_e": [0.05, -0.01], "Hirshfeld_moments_from_the_first_layer_up_muB": [0.0, 0.0], "top_layer's_d_band_centre_within_-10_to_8_eV_of_the_Fermi_level_eV": -4.52, "work_function_eV": 4.41, "atoms_ang": ["Rh 0.000 0.000 2.000", "Rh 1.339 1.339 3.894", "Rh 0.000 0.000 5.779", "Rh 1.339 1.339 7.687", "Rh 0.000 0.000 9.572", "Rh 1.339 1.339 11.459", "Rh 0.000 0.000 13.363", "Rh 1.339 1.339 15.269", "Rh 0.000 0.000 17.099", "Ag 1.339 1.339 19.247", "Ag 2.678 2.678 21.461"]}, "with 3 layers": {"neighbours_beneath_from_the_first_layer_up": ["4 Rh at 2.86 Å, and straight above Rh at a depth of 3.98 Å", "1 Ag at 2.92 Å and 3 Ag at 2.93 Å, and straight above Rh at a depth of 4.38 Å", "4 Ag at 2.92 Å, and straight above Ag at a depth of 4.45 Å"], "bader_charges_from_the_first_layer_up_e": [0.03, 0.03, -0.02], "Hirshfeld_moments_from_the_first_layer_up_muB": [0.0, 0.0, 0.0], "top_layer's_d_band_centre_within_-10_to_8_eV_of_the_Fermi_level_eV": -4.55, "work_function_eV": 4.44, "atoms_ang": ["Rh 0.000 0.000 2.000", "Rh 1.339 1.339 3.894", "Rh 0.001 0.001 5.779", "Rh 1.342 1.342 7.688", "Rh 0.003 0.003 9.574", "Rh 1.344 1.344 11.461", "Rh 0.006 0.006 13.367", "Rh 1.346 1.346 15.272", "Rh 0.008 0.008 17.106", "Ag 1.350 1.350 19.250", "Ag 2.694 2.694 21.482", "Ag 4.035 4.035 23.702"]}, "with the buried layer": {"top_atoms_ang": ["Rh 0.000 0.000 13.376", "Rh 1.339 1.339 15.209", "Ag 0.000 0.000 17.362", "Rh 1.339 1.339 19.486"]}}, "run_times": ["r²SCAN+rVV10 relaxation of a bulk metal in the DFT code, 2 runs (1 atoms): 8 to 9 s each on 8 vCPUs (AMD EPYC).", "r²SCAN+rVV10 relaxation of a clean slab (9 atoms): 173 s on 16 vCPUs (AMD EPYC).", "r²SCAN+rVV10 relaxation of whole layers, with the search for lower states, in the DFT code, 4 runs (10 to 12 atoms): 121 to 436 s each on 8 vCPUs (AMD EPYC).", "r²SCAN+rVV10 relaxation of whole layers from a shifted start, with no symmetry, in the DFT code, 8 runs (10 to 12 atoms): 71 to 183 s each on 8 vCPUs (AMD EPYC).", "PBEsol relaxation of a bulk metal in the DFT code, 2 runs (1 atoms): 8 s each on 8 vCPUs (AMD EPYC).", "PBEsol relaxation of a clean slab (9 atoms): 12 s on 16 vCPUs (AMD EPYC).", "PBEsol relaxation of whole layers, with the search for lower states, in the DFT code, 4 runs (10 to 12 atoms): 42 to 96 s each on 8 vCPUs (AMD EPYC).", "PBEsol relaxation of whole layers from a shifted start, with no symmetry, in the DFT code, 4 runs (10 to 12 atoms): 46 to 78 s each on 8 vCPUs (AMD EPYC).", "rev-vdW-DF2 relaxation of a bulk metal in the DFT code, 2 runs (1 atoms): 6 to 8 s each on 8 vCPUs (AMD EPYC).", "rev-vdW-DF2 relaxation of a clean slab (9 atoms): 9 s on 16 vCPUs (AMD EPYC).", "rev-vdW-DF2 relaxation of whole layers, with the search for lower states, in the DFT code, 4 runs (10 to 12 atoms): 49 to 112 s each on 8 vCPUs (AMD EPYC).", "rev-vdW-DF2 relaxation of whole layers from a shifted start, with no symmetry, in the DFT code, 4 runs (10 to 12 atoms): 62 to 88 s each on 8 vCPUs (AMD EPYC, Intel Xeon).", "RPBE relaxation of a bulk metal in the DFT code, 2 runs (1 atoms): 8 s each on 8 vCPUs (AMD EPYC).", "RPBE relaxation of a clean slab (9 atoms): 9 s on 16 vCPUs (AMD EPYC).", "RPBE relaxation of whole layers, with the search for lower states, in the DFT code, 4 runs (10 to 12 atoms): 47 to 167 s each on 8 vCPUs (AMD EPYC).", "RPBE relaxation of whole layers from a shifted start, with no symmetry, in the DFT code, 4 runs (10 to 12 atoms): 38 to 75 s each on 8 vCPUs (AMD EPYC).", "r²SCAN+rVV10 single point of a clean slab, with the search for lower states, in the DFT code (9 atoms): 136 s on 16 vCPUs (AMD EPYC).", "r²SCAN+rVV10 states of a free atom in the DFT code (1 atoms): 28 s on 8 vCPUs (AMD EPYC).", "PBEsol single point of a clean slab, with the search for lower states, in the DFT code (9 atoms): 62 s on 16 vCPUs (AMD EPYC).", "PBEsol states of a free atom in the DFT code (1 atoms): 9 s on 8 vCPUs (AMD EPYC).", "rev-vdW-DF2 single point of a clean slab, with the search for lower states, in the DFT code (9 atoms): 45 s on 16 vCPUs (AMD EPYC).", "rev-vdW-DF2 states of a free atom in the DFT code (1 atoms): 23 s on 8 vCPUs (AMD EPYC).", "RPBE single point of a clean slab, with the search for lower states, in the DFT code (9 atoms): 43 s on 16 vCPUs (AMD EPYC).", "RPBE states of a free atom in the DFT code (1 atoms): 10 s on 8 vCPUs (AMD EPYC)."]}